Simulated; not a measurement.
{"material": "Pnma Ni₂Si(100) on I4₁/a SrWO₄(112)", "family": "metals on semiconductors and insulators", "design": {"substrate": "SrWO4", "film": "Ni2Si", "fit": 1}, "method": "One abrupt interface between two stoichiometric slabs in vacuum, at 0 K, with the film strained to the substrate. Indices are on the axes of each space group's standard setting. Each crystal was relaxed beforehand in r²SCAN+rVV10 in VASP. The learned potential PET-MAD ranked its faces and endings, and with D3 chose the arrangement, and but for magnetic metals and some other magnets set the film's thinning and inner displacements and each slab's far face, which DFT holds as they are. r²SCAN+rVV10 in our DFT code (PAW, 480 eV, dipole correction) relaxed up to 6 Å on each side of the interface, and the same atoms of each slab alone, for up to three pairs of endings. The values are those of the pair with the highest work of separation less the cost of its two cuts, which is the potential's less what the bare slabs gain in DFT. Band edges are those of the unstrained bulk crystals in HSE06, plus any spin–orbit shift from r²SCAN in VASP, lined up by the atoms' potentials in each slab's middle, and followed to the interface along any field there.", "check_against_measurements": {"summary": "The barriers were compared with published measurements on 249 pairs, whatever face was measured and with a pair's two barriers related by its measured gap, and were 0.45 eV off for electrons and 0.53 for holes (root mean square), with the largest misses on wide gaps. Their differences between two substrates under one metal beat predicting none, though for electrons only narrowly without the gaps of over 5 eV, but those between two metals on one substrate didn't: they were 0.44 eV off against 0.38, though 70% of those measured at 0.2 eV or more had the right sign. The works were compared with those of 62 pairs, mostly from liquid drops on ceramics or glass and then raised by 28% (the median by which the solid metals' calculated surface energies exceed their liquids' measured surface tensions), and were 0.76 J/m² too high on average, most of all on nitrides, SiC and diamond, and their differences were worse than predicting none (1.04 against 0.54 J/m²). The dipole is unchecked. Where two metals' barriers were calculated to differ by 0.65 eV or more, the measured difference was typically a third of that, so a ranking of metals is the calculation's, and may not hold in real contacts. The 25 electron barriers that were calculated at 0.6 eV or less, with 1.5 eV or more for holes, were 0.5 eV too low on average. About a fifth of the library was added after this comparison: most of its magnets, ordered alloys and semimetals, every crystal of over 24 atoms, and those with Pr, Nd or a noble gas. Eleven electron barriers with those metals, seven of them Cr's, were then 0.77 eV off, or 0.43 without Cr on BN, which was 2.2 eV too low. Three more were stopped unfinished.", "properties": {"electron barrier": {"bar": "missed, with an error in a change of substrate of 0.63 eV, against a bar of 0.40 and 1.31 for predicting no change", "least_change_taken_as_resolved": "0.65 eV"}, "hole barrier": {"bar": "missed, with an error in a change of substrate of 0.80 eV, against a bar of 0.40 and 1.71 for predicting no change", "least_change_taken_as_resolved": "0.8 eV"}}, "failed": {"a barrier's change between two metals on one substrate": "an error of 0.44 eV, against a bar of 0.40 and 0.38 for predicting no change", "work of separation": "an error in a change of 1.04 J/m², against a bar of 0.45 and 0.54 for predicting no change"}}, "known_limit": "Against measurements of liquid metals on crystals with a gap, this method's works of separation did worse than predicting no change. They are those of ideal, clean faces, and can be many times the measured ones, above all on diamond, SiC and nitrides. Our DFT code often warns that a k-mesh, which is shifted off Γ, lacks the crystal's symmetry. For 107 bulk crystals with that warning, the HSE06 gaps were within 0.1 eV of VASP's. Its effect on the slabs is untested.", "warnings": ["Nothing tests how far the two crystals would react in time, or whether this interface could be grown. Other faces, endings or oxygen contents can give very different values."], "caution": "Some of these results are doubtful; see the notes after them.", "substrate": {"formula": "SrWO4", "space_group": "I4_1/a", "lattice_lengths_A": [5.406, 5.406, 11.843], "face": "(112)", "cells_in_the_ending": 1, "outer_planes_before_relaxing": "O, O₂ at 1.0 Å, Sr₂W₂O at 1.7 Å, O at 2.0 Å (the cut goes through a plane of O₂, and leaves it partly filled, with O)", "on_the_relaxed_bare_face": "each element's outermost atom lies at a depth of 0.0 Å for O, 1.7 Å for W and 1.7 Å for Sr", "hse06_gap_eV": 5.95, "r2scan_rvv10_gap_without_spin_orbit_coupling_eV": 4.91, "spin_orbit_coupling_included": true, "bare_ionisation_energy_eV": 8.37, "bare_electron_affinity_eV": 2.42}, "film": {"formula": "Ni2Si", "space_group": "Pnma", "lattice_lengths_A": [4.913, 3.698, 6.996], "face": "(100)", "cells_in_the_ending": 1, "outer_planes_before_relaxing": "Ni, Ni at 0.4 Å, NiSi at 1.1 Å, NiSi at 1.7 Å", "on_the_relaxed_bare_face": "each element's outermost atom lies at a depth of 0.0 Å for Ni and 0.7 Å for Si", "note": "The lattice lengths are the unstrained crystal's, and the bare levels the strained film's.", "bare_work_function_eV": 4.55}, "fit": "2 cells of Ni₂Si(100) on 1 of SrWO₄(112), with [001] along [11-1], in 53.9 Å² and 132 atoms; the film is strained by +3.4% and +0.7% in the plane and −1.8% along its normal", "values": {"electron_barrier_eV": 1.27, "hole_barrier_eV": 4.67, "work_of_separation_J_per_m2": 1.1, "shortest_distance_across_A": 1.92, "interface_dipole_eV": 0.86}, "standard_errors": {"work_of_separation_J_per_m2": 0.05, "electron_barrier_eV": 0.03, "hole_barrier_eV": 0.03, "interface_dipole_eV": 0.13, "shortest_distance_across_A": 0.07}, "definitions": {"electron_barrier_eV": "The substrate's conduction edge less the Fermi level.", "hole_barrier_eV": "The Fermi level less the substrate's valence edge.", "work_of_separation_J_per_m2": "The energy to part the interface into two relaxed slabs, with the film still strained.", "shortest_distance_across_A": "The shortest distance between an atom of the substrate and one of the film.", "interface_dipole_eV": "How far joining raises the film's levels against the substrate's, from where a common vacuum level puts them.", "standard_errors": "Rough allowances for tied endings, a field in a slab, charge in r²SCAN's bands or a semimetal's gap on the k-mesh. They aren't statistical, and leave out the method's own error."}, "search": ["the learned potential PET-MAD, with D3's dispersion, relaxed 96 placings of 3 pairs of endings, and has a work of separation of 1.27 J/m² for this one", "SrWO₄ ends, before relaxing and in one cell of its face, in O, O₂ at 1.0 Å, Sr₂W₂O at 1.7 Å, O at 2.0 Å (the cut goes through a plane of O₂, and leaves it partly filled, with O)", "Ni₂Si ends, before relaxing and in one cell of its face, in Ni, Ni at 0.4 Å, NiSi at 1.1 Å, NiSi at 1.7 Å"], "other_endings": ["in the same DFT with Ni₂Si ending in Ni, NiSi at 0.7 Å, NiSi at 1.3 Å, Ni at 2.0 Å, which ranks 0.02 J/m² behind: electron barrier 1.22 eV, hole barrier 4.73 eV, dipole +1.11 eV and work of separation 1.00 J/m², with a bare work function of 4.75 eV for Ni₂Si and Si–O nearest across (its joined cell's furthest atom, of O, moved 0.51 Å)", "in the same DFT with Ni₂Si ending in NiSi, NiSi at 0.7 Å, Ni at 1.4 Å, Ni at 1.8 Å, which ranks 0.31 J/m² behind: electron barrier 0.93 eV, hole barrier 5.02 eV, dipole +1.25 eV and work of separation 0.80 J/m², with a bare work function of 4.59 eV for Ni₂Si and Si–O nearest across (its joined cell's furthest atom, of O, moved 0.44 Å)", "another pair of endings ties with the first, in this ranking or in the potential's alone, so its values could have come first"], "bonding": "shortest distance across 1.92 Å (Ni–O, the film's atom first); contacts within 1.17 times their covalent radii and 0.7 Å of both atoms' shortest: Ni–O 9.3 per nm² at 1.92–2.11 Å, Ni–Sr 1.9 per nm² at 3.35 Å", "structure": {"cell_A": [[7.048, 0.0, 0.0], [0.0, 7.646, 0.0], [0.0, 0.0, 44.8]], "symbols": "O O O O Sr Sr W W O O O O O O O O Sr Sr W W O O O O O O O O Sr Sr W W O O O O O O O O Sr Sr W W O O O O O O O O Sr Sr W W O O O O O O O O Sr Sr W W O O O O Ni Si Si Ni Ni Ni Ni Si Si Ni Ni Ni Ni Si Si Ni Ni Ni Ni Si Si Ni Ni Ni Ni Si Si Ni Ni Ni Ni Si Si Ni Ni Ni Ni Si Si Ni Ni Ni Ni Si Si Ni Ni Ni Ni Si Si Ni Ni Ni Ni Si Si Ni Ni Ni", "substrate_atoms": 72, "positions_from_the_learned_potential_A": [[0.41, 5.95, 6.85], [4.27, 6.24, 7.72], [2.09, 0.45, 7.93], [4.72, 1.53, 8.16], [0.13, 1.77, 8.64], [3.83, 3.92, 8.6], [0.21, 5.67, 8.53], [3.71, 0.07, 8.52], [6.27, 4.15, 8.67], [1.82, 5.26, 9.22], [6.58, 7.14, 9.35], [2.3, 2.36, 10.0], [3.68, 7.38, 10.29], [6.41, 2.35, 10.94], [4.21, 4.21, 11.06], [6.83, 5.24, 11.51], [2.28, 5.76, 11.72], [5.79, 7.62, 11.75], [2.29, 1.93, 11.73], [5.8, 3.81, 11.77], [1.26, 0.49, 11.96], [3.9, 1.6, 12.43], [1.64, 3.36, 12.59], [4.4, 6.08, 13.22], [5.76, 3.47, 13.51], [1.47, 6.2, 14.14], [6.26, 0.35, 14.29], [1.85, 1.45, 14.73], [4.35, 1.91, 14.97], [0.83, 3.82, 14.97], [4.35, 5.73, 14.97], [0.83, 0.0, 14.97], [3.33, 4.28, 15.21], [5.97, 5.38, 15.65], [3.71, 7.18, 15.8], [6.47, 2.26, 16.43], [0.78, 7.3, 16.72], [3.54, 2.37, 17.35], [1.28, 4.17, 17.5], [3.92, 5.27, 17.94], [6.43, 5.73, 18.18], [2.9, 0.0, 18.18], [6.43, 1.91, 18.18], [2.9, 3.82, 18.18], [5.4, 0.46, 18.42], [0.99, 1.56, 18.86], [5.78, 3.36, 19.01], [1.5, 6.08, 19.64], [2.86, 3.47, 19.94], [5.66, 6.24, 20.64], [3.4, 0.37, 20.75], [5.98, 1.49, 21.23], [1.45, 1.95, 21.33], [4.93, 3.84, 21.29], [1.47, 5.8, 21.4], [4.99, 0.02, 21.46], [0.47, 4.33, 21.75], [3.1, 5.46, 22.04], [0.87, 7.29, 22.18], [3.51, 2.23, 22.91], [4.96, 7.36, 23.23], [0.76, 2.43, 23.79], [5.48, 4.39, 23.64], [1.15, 5.48, 24.14], [3.58, 5.73, 24.62], [0.14, 0.14, 24.62], [3.58, 1.92, 24.65], [0.08, 4.04, 24.24], [2.67, 0.42, 25.17], [5.3, 1.77, 25.12], [2.93, 3.42, 25.39], [6.85, 4.05, 25.99], [3.77, 5.54, 37.95], [1.48, 5.54, 37.85], [4.92, 7.45, 37.5], [0.21, 7.45, 37.37], [2.6, 7.45, 36.85], [5.76, 5.54, 36.45], [1.09, 5.54, 35.62], [3.41, 5.54, 35.67], [6.92, 7.45, 35.13], [4.6, 7.45, 35.07], [2.18, 7.45, 34.38], [6.21, 5.53, 33.98], [3.77, 5.53, 33.37], [1.46, 5.54, 33.23], [4.98, 7.45, 32.78], [0.25, 7.45, 32.64], [2.7, 7.44, 31.98], [5.67, 5.56, 31.63], [1.1, 5.54, 30.98], [3.41, 5.55, 30.81], [6.96, 7.46, 30.37], [4.64, 7.45, 30.2], [2.15, 7.41, 29.56], [6.19, 5.55, 29.3], [3.74, 5.57, 28.53], [1.48, 5.59, 28.09], [4.9, 7.4, 27.82], [0.16, 7.45, 27.97], [2.62, 7.57, 27.2], [5.86, 5.47, 26.98], [3.77, 1.72, 37.95], [1.48, 1.72, 37.85], [4.92, 3.63, 37.5], [0.21, 3.63, 37.37], [2.6, 3.63, 36.85], [5.76, 1.72, 36.45], [1.09, 1.72, 35.62], [3.41, 1.72, 35.67], [6.92, 3.63, 35.13], [4.6, 3.63, 35.07], [2.18, 3.63, 34.38], [6.21, 1.71, 33.98], [3.77, 1.71, 33.37], [1.46, 1.72, 33.23], [4.98, 3.63, 32.78], [0.25, 3.62, 32.64], [2.69, 3.63, 31.99], [5.71, 1.7, 31.62], [1.13, 1.72, 30.95], [3.44, 1.7, 30.9], [6.96, 3.63, 30.34], [4.62, 3.63, 30.32], [2.18, 3.69, 29.58], [6.2, 1.72, 29.26], [3.72, 1.68, 28.66], [1.43, 1.72, 28.21], [4.88, 3.61, 28.08], [0.22, 3.64, 27.98], [2.7, 3.57, 27.3], [5.67, 1.71, 27.0]], "relaxed_positions_A": [[0.41, 5.95, 6.85], [4.27, 6.24, 7.72], [2.09, 0.45, 7.93], [4.72, 1.53, 8.16], [0.13, 1.77, 8.64], [3.83, 3.92, 8.6], [0.21, 5.67, 8.53], [3.71, 0.07, 8.52], [6.27, 4.15, 8.67], [1.82, 5.26, 9.22], [6.58, 7.14, 9.35], [2.3, 2.36, 10.0], [3.68, 7.38, 10.29], [6.41, 2.35, 10.94], [4.21, 4.21, 11.06], [6.83, 5.24, 11.51], [2.28, 5.76, 11.72], [5.79, 7.62, 11.75], [2.29, 1.93, 11.73], [5.8, 3.81, 11.77], [1.26, 0.49, 11.96], [3.9, 1.6, 12.43], [1.64, 3.36, 12.59], [4.4, 6.08, 13.22], [5.76, 3.47, 13.51], [1.47, 6.2, 14.14], [6.26, 0.35, 14.29], [1.85, 1.45, 14.73], [4.35, 1.91, 14.97], [0.83, 3.82, 14.97], [4.35, 5.73, 14.97], [0.83, 0.0, 14.97], [3.33, 4.28, 15.21], [5.97, 5.38, 15.65], [3.71, 7.18, 15.8], [6.47, 2.26, 16.43], [0.78, 7.3, 16.72], [3.54, 2.37, 17.35], [1.28, 4.17, 17.5], [3.92, 5.27, 17.94], [6.43, 5.73, 18.18], [2.9, 0.0, 18.18], [6.43, 1.91, 18.18], [2.9, 3.82, 18.18], [5.4, 0.46, 18.42], [0.99, 1.56, 18.86], [5.78, 3.36, 19.01], [1.5, 6.08, 19.64], [2.86, 3.47, 19.94], [5.65, 6.23, 20.6], [3.39, 0.37, 20.7], [5.99, 1.47, 21.16], [1.46, 1.94, 21.36], [4.94, 3.83, 21.32], [1.47, 5.79, 21.41], [4.98, 0.02, 21.43], [0.47, 4.31, 21.7], [3.11, 5.48, 22.0], [0.84, 7.29, 22.16], [3.54, 2.22, 22.86], [4.95, 7.37, 23.2], [0.75, 2.41, 23.75], [5.49, 4.4, 23.63], [1.19, 5.46, 24.04], [3.6, 5.72, 24.64], [0.16, 0.13, 24.62], [3.6, 1.92, 24.62], [0.1, 4.03, 24.22], [2.68, 0.41, 25.12], [5.32, 1.79, 25.09], [2.92, 3.41, 25.35], [6.9, 4.05, 25.96], [3.76, 5.55, 37.99], [1.48, 5.56, 37.88], [4.92, 7.47, 37.53], [0.2, 7.47, 37.4], [2.59, 7.47, 36.89], [5.76, 5.56, 36.48], [1.08, 5.56, 35.66], [3.41, 5.56, 35.7], [6.91, 7.47, 35.16], [4.6, 7.47, 35.11], [2.18, 7.47, 34.41], [6.21, 5.55, 34.01], [3.77, 5.55, 33.41], [1.46, 5.56, 33.26], [4.98, 7.47, 32.81], [0.24, 7.46, 32.68], [2.75, 7.45, 31.99], [5.61, 5.57, 31.63], [1.09, 5.55, 31.04], [3.38, 5.57, 30.72], [6.97, 7.46, 30.38], [4.65, 7.46, 30.18], [2.13, 7.43, 29.56], [6.24, 5.54, 29.3], [3.77, 5.57, 28.48], [1.49, 5.61, 28.03], [4.92, 7.41, 27.79], [0.18, 7.47, 27.96], [2.65, 7.55, 27.17], [5.94, 5.5, 26.98], [3.76, 1.73, 37.99], [1.48, 1.74, 37.88], [4.92, 3.64, 37.53], [0.2, 3.65, 37.4], [2.59, 3.65, 36.89], [5.76, 1.73, 36.48], [1.08, 1.73, 35.66], [3.41, 1.73, 35.7], [6.91, 3.64, 35.16], [4.6, 3.64, 35.11], [2.18, 3.65, 34.41], [6.21, 1.73, 34.01], [3.77, 1.73, 33.41], [1.46, 1.74, 33.26], [4.98, 3.65, 32.81], [0.24, 3.64, 32.68], [2.74, 3.65, 32.0], [5.64, 1.72, 31.62], [1.11, 1.73, 31.01], [3.4, 1.72, 30.81], [6.98, 3.64, 30.36], [4.64, 3.65, 30.28], [2.15, 3.69, 29.59], [6.24, 1.74, 29.25], [3.75, 1.69, 28.61], [1.46, 1.71, 28.16], [4.9, 3.63, 28.02], [0.22, 3.63, 27.96], [2.71, 3.59, 27.28], [5.7, 1.72, 26.98]], "largest_force_eV_per_A": 0.034}, "notes_on_the_results": {"warnings": ["SrWO₄'s bare levels, and so the dipole, are those of its partly filled plane, and may be far from a real surface's. So may the line-up, where the crystals hardly bond."]}, "run_times": ["structure search with the learned potential PET-MAD and D3 (132 atoms): 483 s on 16 vCPUs (AMD EPYC).", "r²SCAN+rVV10 potentials and edges of a bulk crystal in our DFT code (12 atoms): 6 s on 16 vCPUs (AMD EPYC).", "HSE06 band edges of a bulk crystal in our DFT code (12 atoms): 15 s on 16 vCPUs (Intel Xeon).", "r²SCAN+rVV10 relaxation of a slab in our DFT code, 7 runs (60 to 132 atoms): 45 to 1,195 s each on 16 vCPUs (AMD EPYC, Intel Xeon).", "r²SCAN+rVV10 single point of a slab in our DFT code, 7 runs (60 to 132 atoms): 55 to 448 s each on 16 vCPUs (AMD EPYC)."]}